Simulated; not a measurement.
{"formula": "Ba(OH)Br·4H2O", "space_group": "P-1", "property": "band gap", "method": {"name": "HSE06, without phonons or spin–orbit coupling, but for the values that name the coupling", "program": "dft", "known_error": "In our tests on crystals other than halides to which it gave 4 to 6 eV, HSE06 missed 14 measured band gaps by 0.4 eV on average, nearly always too narrow, and 28 edges of absorption by as much, either way."}, "structure": {"cell": {"a": 6.222, "b": 7.545, "c": 7.94, "alpha": 90.52, "beta": 107.48, "gamma": 90.35}, "sites": [["Ba", "2i", 0.1739, 0.0513, 0.2804], ["O", "2i", 0.1602, 0.8352, 0.5689], ["O", "2i", 0.1892, 0.8258, 0.9988], ["O", "2i", 0.2073, 0.1832, 0.8325], ["O", "2i", 0.4476, 0.1738, 0.6057], ["O", "2i", 0.4908, 0.2018, 0.1487], ["H", "2i", 0.1345, 0.7153, 0.5206], ["H", "2i", 0.1333, 0.2982, 0.8159], ["H", "2i", 0.1679, 0.7083, 0.0406], ["H", "2i", 0.298, 0.8254, 0.6751], ["H", "2i", 0.3176, 0.8126, 0.9456], ["H", "2i", 0.319, 0.1868, 0.9558], ["H", "2i", 0.3615, 0.1789, 0.6927], ["H", "2i", 0.4662, 0.3255, 0.1701], ["H", "2i", 0.519, 0.29, 0.6125], ["Br", "2i", 0.1662, 0.5013, 0.2859]], "relaxed_in": "r²SCAN+rVV10", "starting_structure": "a guess, made by putting other elements into a known structure and scaling its cell"}, "values": {"band_gap_eV": 5.67, "gap_type": "direct", "valence_top_at": "Γ", "conduction_bottom_at": "Γ", "least_direct_gap_eV": 5.67, "band_gap_with_spin_orbit_eV": 5.59}, "ground_state": {"method": "r²SCAN+rVV10", "program": "dft", "energy_above_hull_meV_per_atom": 4, "band_gap_eV": 4.78, "magnetic_order": "none"}, "notes_on_the_results": {"notes": ["The gap with spin–orbit coupling is HSE06's, less the 0.08 eV that the coupling takes from the gap in r²SCAN on this structure."]}, "run_times": {"this_property": ["HSE06 single point with band energies (32 atoms, 3×3×3 k-mesh, bands at 7 k-points): 26 s on 16 vCPUs (Intel Xeon).", "r²SCAN single point (32 atoms, 24 k-points): 17 s on 4 vCPUs (Intel Xeon).", "r²SCAN single point (32 atoms, 120 k-points): 9 s on 16 vCPUs (AMD EPYC).", "r²SCAN single point with band energies, 2 runs (32 atoms, 24 k-points): 5 s (bands at 8 k-points) and 13 s (bands at 102 k-points) on 16 vCPUs (Intel Xeon).", "r²SCAN+SOC single point with band energies (32 atoms, 24 k-points, with a search for the band edges over many further k-points): 25 s on 16 vCPUs (Intel Xeon).", "Together these used 22 vCPU-minutes.", "Of these, the runs added for a study of the band edges with spin–orbit coupling (methods run: r²SCAN, r²SCAN+SOC) used 15 vCPU-minutes.", "A calculation may also rest on runs that weren't added for it."]}}